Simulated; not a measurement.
{"reaction": "Al(CH3)3 + Si2H6 → AlH(CH3)2 + CH3SiH2SiH3", "what": "Exchange of ligands in the gas: CH3 on Al changes places with H on the Si of Si2H6.", "about": "One reaction of two uncharged molecules in the gas. The first is a precursor for atomic layer or chemical vapour deposition, a fragment of one or the product of its earlier exchanges, and the other a co-reactant, etchant, by-product or radical that it may meet. Such reactions run where doses overlap, and are only analogues of those on a surface. The reaction was listed by rule, so the same pair may react faster in another way, and its molecules may never have been made. Each is taken as a monomer, though some, such as BH3 and many of Al's, dimerise. Formulas show which atoms are joined, and no multiple bonds.", "method": {"program": "PySCF 2.15.1, in Gaussian basis sets with density fitting. Elements beyond Kr have scalar-relativistic core potentials, and lighter ones no relativity.", "search": "The learned potential OrbMol-v2 searched each molecule's shapes, conformers and spins. It sought the path from random guesses with the bonds half made, and by drawing the free molecules together, and followed each saddle down on both sides. Isomers of one complex are taken to interconvert freely.", "structures": "The lowest few forms of each molecule and the lowest path's saddles were relaxed in ωB97X-D3(BJ), in def2-TZVP with def2-SVP on C and H. So were that path's intermediates, and the reactants' complex and the deepest one where the potential binds them by over 34 kJ/mol, in one whole spin. That functional also gave the harmonic vibrations (by finite differences), the dipoles, the Mayer bond orders and the Hirshfeld charges, whose free atoms are spherical, spin-restricted Hartree–Fock ones.", "energies": "Single points on those structures in def2-TZVPD, with no counterpoise correction. ωB97M-V is the main method, and each molecule has the spin that is lowest in it. Open shells are unrestricted, and so is a singlet saddle, pair's complex or molecule with a partly filled d shell, where ωB97X-D3(BJ) finds that lower. Those states were tested for stability only in that functional, from which the others start. The d⁰ molecules of Cr, Ru and Os were tested too, unless a doubt says otherwise, but are taken as open shells only where all four functionals prefer that by 8 kJ/mol or more, since exact exchange favours it. Other singlet molecules are restricted and untested. r²SCAN has no exact exchange, and usually puts barriers too low. Spin–orbit coupling is left out, but for the levels of free O, OH and halogen atoms, which are from separate first-order PBE0 runs in our DFT code.", "CCSD(T)": "On restricted Hartree–Fock orbitals with a frozen core, in def2-TZVPP, plus MP2's change on going to def2-QZVPP. It isn't extrapolated to a complete basis. Transition metals' outer s and p shells, and the d shells of Ga to Br and In to I, are correlated in these valence bases with no counterpoise correction, which overbinds their saddles and complexes (by up to 26 kJ/mol, or 39%, in a few tests in MP2).", "thermal_terms": "Ideal gases at 1 bar, of rigid rotors with unscaled harmonic vibrations, each in one conformer. The entropy of modes under about 100 cm⁻¹ is damped by Grimme's formula. All the methods share these terms.", "rates": "Transition-state theory from the free reactants over each saddle, with Eckart's tunnelling. That is in series with their meeting, as hard spheres 5 Å across, and with the products' parting, by detailed balance with such a meeting (or for a single product, with its falling apart at kT/h). They're forward rates, in the limit of high pressure, with any complex in a steady state. An error of 10 kJ/mol changes one eightfold at 300 °C. The shared entropies' error can be tenfold too, and isn't in the spread."}, "known_errors": ["Against measurements on small molecules, ωB97M-V missed three of our five marks. Its reaction enthalpies are off by 7 kJ/mol on average (8%) in 27 cases with no transition metal, which passed, and by 20 (24%) in 14 with one, which missed. Its 16 rates of abstraction are off threefold on average, which passed. Its 12 other rates are off twentyfold, and their changes between like cases by 106%, which missed. The worst are its only two of transition metals: Ti(NMe2)4 with NH3 is ten million times too slow, for no known reason, and Fe(CO)4 with H2, which changes spin, 20,000 times too fast. Its 20 activation energies are off by 7 kJ/mol (42%), which missed. In that order CCSD(T), which lacks that Ti case, is off by 6%, 16%, elevenfold, eightfold and 21%. Four more cases have no calculated rate. Nearly all the rates are of silanes and germanes, and none is of Mo, W, Ru, Rh or Ir, nor of an exchange between centres, a silylation, an addition to an oxo or a transfer of O.", "In 47 random cases with a rate, most of them small, a separate search from other random starts gave one over ten times higher in 1 (2%), by 300,000 times, and over ten times lower in 2.", "DFT refines only the potential's lowest saddle for a stage, unless that fails. "], "molecules": {"Al(CH3)3": {"spin": "singlet", "reacting_bonds": ["Al–C 1.96 Å, order 1.05"], "dipole_D": 0.01, "symmetry_number": 6}, "Si2H6": {"spin": "singlet", "reacting_bonds": ["Si–H 1.49 Å, order 0.95"], "charges_e": ["Si +0.20"], "dipole_D": 0.0, "symmetry_number": 6}, "AlH(CH3)2": {"spin": "singlet", "reacting_bonds": ["Al–H 1.59 Å, order 0.94"], "charges_e": ["Al +0.55"], "dipole_D": 0.75, "symmetry_number": 2}, "CH3SiH2SiH3": {"spin": "singlet", "reacting_bonds": ["Si–C 1.88 Å, order 1.11"], "charges_e": ["Si +0.23"], "dipole_D": 0.92, "symmetry_number": 1}}, "reaction_enthalpy_at_298_K_kJ_mol": {"ωB97M-V": 4.6, "PW6B95-D3(BJ)": 4.8, "PBE0-D3(BJ)": 3.9, "r²SCAN-D4": 5.9, "CCSD(T)": 5.4, "range": "2.0 kJ/mol, of values near zero", "signs": "agree"}, "of_which_zero_point_kJ_mol": 1.5, "reaction_entropy_at_298_K_J_mol_K": 16.4, "ωB97M-V_reaction_free_energy_at_1_bar_kJ_mol": {"100 °C": -1.7, "200 °C": -3.5, "300 °C": -5.4, "400 °C": -7.3}, "paths": [{"whole_spin": "singlet", "tries": 128, "path": "The lowest found. A lower one may exist.", "stages": [{"saddle_between": "the reactants' complex and the products' complex, by descents on the potential, whose saddle is like this one", "imaginary_mode_cm-1": "337i", "enthalpy_over_the_free_reactants_at_298_K_kJ_mol": {"ωB97M-V": 86.5, "PW6B95-D3(BJ)": 75.6, "PBE0-D3(BJ)": 71.2, "r²SCAN-D4": 73.8, "CCSD(T)": 90.5, "range": "19.3 kJ/mol, 24% of their mean size", "signs": "agree"}, "of_which_zero_point_kJ_mol": 12.9, "entropy_at_298_K_J_mol_K": -176.1, "parting": ["Al–C 2.09 Å, order 0.61", "Si–H 1.67 Å, order 0.45"], "forming": ["Al–H 1.67 Å, order 0.44", "Si–C 2.24 Å, order 0.56"], "other_bonds_between_the_two": ["Al–Si 2.61 Å, order 0.28"], "charge_on_the_first_reactants_atoms_e": 0.06, "structure_Å": "Al 0.00 0.00 0.00; C -1.63 0.92 -0.54; H -1.84 1.78 0.12; H -2.51 0.26 -0.50; H -1.56 1.32 -1.57; C -0.41 -0.91 1.84; H 0.28 -1.39 2.55; H -0.29 0.18 2.08; H -1.44 -1.15 2.11; C 1.80 0.75 0.04; H 1.81 1.70 0.61; H 2.54 0.08 0.52; H 2.17 0.99 -0.97; Si -0.02 -2.58 0.41; H -0.62 -3.31 1.58; H -0.63 -3.40 -0.69; H 0.05 -1.45 -0.82; Si 2.28 -2.95 0.48; H 2.88 -2.28 1.67; H 2.53 -4.41 0.61; H 2.95 -2.45 -0.74"}], "lowest_complexes_found": [{"what": "the products' complex", "enthalpy_over_the_free_reactants_at_298_K_kJ_mol": {"ωB97M-V": -22.1, "PW6B95-D3(BJ)": -27.1, "PBE0-D3(BJ)": -28.1, "r²SCAN-D4": -22.9, "range": "6.0 kJ/mol, 24% of their mean size", "signs": "agree"}, "entropy_at_298_K_J_mol_K": -152.2, "parting": ["Al–C 3.63 Å, order 0.00", "Si–H 2.80 Å, order 0.02"], "forming": ["Al–H 1.61 Å, order 0.87", "Si–C 1.87 Å, order 1.14"], "other_bonds_between_the_two": ["Al–Si 2.98 Å, order 0.15", "Al–H 1.94 Å, order 0.20"], "charge_on_the_first_reactants_atoms_e": 0.01}]}], "rates": {"°C": [100, 200, 300, 400], "log10_rate_constant_cm3_per_molecule_and_s": {"ωB97M-V": [-27.7, -24.9, -23.1, -21.8], "PW6B95-D3(BJ)": [-26.1, -23.7, -22.1, -20.9], "PBE0-D3(BJ)": [-25.5, -23.2, -21.7, -20.6], "r²SCAN-D4": [-25.9, -23.5, -21.9, -20.8], "CCSD(T)": [-28.2, -25.3, -23.4, -22.1], "range": [2.7, 2.1, 1.7, 1.5]}, "ωB97M-V_log10_chance_per_collision": [-18.2, -15.5, -13.7, -12.5], "ωB97M-V_limited_at_300_°C_by": "a saddle", "ωB97M-V_tunnelling_factor_at_the_highest_saddle": [1.1, 1.0, 1.0, 1.0]}, "run_times": ["search over shapes, conformers and spins, with the learned potential OrbMol-v2, 4 runs (8 to 13 atoms): 12 to 26 s each on 4 vCPUs (AMD EPYC, Intel Xeon).", "ωB97X-D3(BJ) relaxations and vibrations, and single points in four functionals, in PySCF, 4 runs (8 to 13 atoms): 60 to 320 s each on 4 vCPUs (AMD EPYC).", "search for a reaction's path, with the learned potential OrbMol-v2, 2 runs (21 atoms): 487 to 592 s each on 16 vCPUs (AMD EPYC).", "ωB97X-D3(BJ) saddle search and vibrations, and single points in four functionals, in PySCF (21 atoms): 1,143 s on 8 vCPUs (AMD EPYC).", "ωB97X-D3(BJ) relaxation of a complex, its vibrations, and single points in four functionals, in PySCF (21 atoms): 1,097 s on 8 vCPUs (AMD EPYC).", "CCSD(T) in a triple-zeta basis, and MP2 in that and a quadruple-zeta one, in PySCF (21 atoms): 3,175 s on 16 vCPUs (Intel Xeon).", "CCSD(T) in a triple-zeta basis, and MP2 in that and a quadruple-zeta one, in PySCF, 2 runs (11 to 13 atoms): 127 to 398 s each on 8 vCPUs (AMD EPYC).", "CCSD(T) in a triple-zeta basis, and MP2 in that and a quadruple-zeta one, in PySCF, 2 runs (8 to 10 atoms): 59 to 158 s each on 4 vCPUs (AMD EPYC)."]}